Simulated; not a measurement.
{"formula": "Li5AlS4", "space_group": "Pmmn", "property": "Bader charges", "method": {"name": "r²SCAN, with Bader's analysis of the density", "program": "our DFT code", "known_error": "In our tests on over 100 crystals, our DFT code's and VASP's mean charges of an element differed by 0.01 e in the median, and by about 0.3 e at most, in perchlorates, where our DFT code's match a calculation with all the electrons."}, "notes": ["A Bader charge is not an oxidation state: in a salt it's usually smaller, and in an alloy it also counts how the atoms share the space.", "Our own script averages the atoms' charges, and gives any maximum of the density on a bond between two like atoms of a non-metal or metalloid to those atoms.", "The remaining notes are on the crystal's structure and ground state.", "The gap in r²SCAN is typically 20 to 30% too narrow, by our tests."], "values": {"mean_charges_e": {"Li": 0.89, "Al": 2.36, "S": -1.7}, "mean_basin_volumes_Å3": {"Li": 3.7, "Al": 5.0, "S": 38.9}}, "structure": {"origin_choice": 2, "cell": {"a": 7.789, "b": 7.933, "c": 5.795}, "sites": [["Li", "2a", 0.25, 0.25, 0.201], ["Li", "8g", 0.0093, 0.5402, 0.2531], ["Al", "2b", 0.25, 0.75, 0.7692], ["S", "4e", 0.25, 0.5121, 0.9817], ["S", "4f", 0.5064, 0.25, 0.4404]], "relaxed_in": "r²SCAN", "starting_structure": "a guess, made by putting other elements into another crystal's structure, and relaxing or resizing it with learned potentials"}, "ground_state": {"method": "r²SCAN", "program": "our DFT code", "energy_above_hull_meV_per_atom": 0, "magnetic_order": "none"}, "run_times": {"this_property": ["Our DFT code, r²SCAN single point with Bader charges (20 atoms, 120 k-points): 29 s on 4 vCPUs (Intel Xeon)."]}}